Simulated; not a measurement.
{"formula": "CmMnAsO", "space_group": "P4/nmm", "property": "altermagnetism and spin splitting", "method": {"name": "r²SCAN", "program": "dft", "known_error": "Its classing of a given order agreed with a second analysis for all 137 antiferromagnets in our tests, so it is as sure as the calculated order and structure."}, "notes": ["These values belong to the calculated collinear order, which may well not be the real one, and another order would have others.", "In the calculated order, spins are opposed in all of the Mn–Mn pairs at 2.84 Å and in all of the Cm–Cm pairs at 3.68 Å. The real crystal's pattern can be another.", "The values leave out spin–orbit coupling.", "The remaining notes are on the crystal's structure and ground state.", "Nearly all the compounds of Cm from which the hull is built are copies of like elements' compounds, so a missing competing phase is likelier than usual.", "r²SCAN can choose the wrong magnetic order, or give one to a crystal that really has none."], "caution": "The crystal's structure or ground state is in some doubt; see the notes after the results.", "values": {"is_altermagnet": false, "largest_spin_moment_within_a_sphere_μB": 6.35}, "structure": {"origin_choice": 2, "cell": {"a": 4.019, "c": 8.885}, "sites": [["Cm", "2c", 0.25, 0.25, 0.3688], ["Mn", "2a", 0.75, 0.25, 0], ["As", "2c", 0.25, 0.25, 0.8273], ["O", "2b", 0.75, 0.25, 0.5]], "relaxed_in": "r²SCAN", "starting_structure": "a guess, made by putting other elements into another crystal's structure, with its cell estimated from like compounds, by learned potentials and a fit to DFT's volumes"}, "ground_state": {"method": "r²SCAN", "program": "dft", "energy_above_hull_meV_per_atom": 0, "magnetic_order": "antiferromagnetic", "kind_of_order_is_decided_in_this_method": false}, "notes_on_the_results": {"notes": ["It isn't an altermagnet, since an inversion takes one spin's atoms to the other's, which makes the two spins' bands the same at every k-point. None of the orders that were searched is one.", "The remaining notes are on the crystal's structure and ground state.", "Without a U, the gap in r²SCAN of a compound with moments on an open d shell can be several times too narrow.", "Its orders lie further apart than couplings of spins could put them, mostly by their fillings of the 5f orbitals, so the order is in doubt."]}}